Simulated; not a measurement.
{"series": "On the (110) face of a rutile dioxide, PCl₃ hands one Cl to a metal atom, while the rest of it bonds to an O atom", "what_changes": "the compound", "about": "These values are gathered from the members' own records, and the series may have further members that aren't given here. A pair of members is compared in the methods that have both. The methods disagree on it if two put it in opposite orders, each by more than any stated margin, and it's otherwise too close to tell if one is within that margin. Signs are counted likewise. A percentage is null where the mean size is within the margin. Agreement between methods doesn't show that they're right.", "quantities": [{"quantity": "the barrier from the lowest earlier minimum on the surface to the saddle, in eV", "methods_and_checks": ["A model of a step in thermal atomic layer etching. Materials and reagents are varied systematically, so this pair needn't be a known or workable etch. A star marks what is bound to the surface. Each gas is the one written molecule, though some would condense or form dimers, as those of Al and Ga do strongly. Plane-wave PAW DFT on slabs in the DFT code, with no zero-point terms. A learned potential proposed the structures, r²SCAN+rVV10 converged them, and any other method is a single point on those. This sort of step hasn't been checked against measurements on surfaces. RPBE has no dispersion term, so can put a state that dispersion binds, as it does a large adsorbed molecule, far too high. The methods' agreement is therefore also counted without it. A search with twice the effort and another seed led DFT to a highest saddle or a product over 0.1 eV lower in 8 of 28 repeated cases (by up to 1.19 eV), and to another sort of outcome in 3. On bare oxides alone, it found a lower one in 4 of 7. Products in which the halogen has also taken the site of one of the surface's O weren't sought, so the series leave out the few that turned up. "], "members": [{"member": "SnO₂", "note": "O* + PCl₃ → O–PCl₂* + Cl*. P goes to a bridging O that isn't bonded to that Sn atom. Another pose relaxed to a reacted state, so there may be an easier way. Its own record lists a doubt.", "r²SCAN+rVV10": 0.06, "HSE06-D3(BJ)": 0.11, "rev-vdW-DF2": 0.01, "RPBE": 0.13}, {"member": "TiO₂", "note": "O* + PCl₃ → O–PCl₂* + Cl*. P goes to a bridging O of the same Ti atom. The total spin changes on the way. The P–O bond is already made at the path's start, so its saddle is only a later part's, and an earlier one may lie higher. Other bonds have also changed by the path's end. Another bond has changed by its saddle, so its barrier may be partly another reaction's. The gap all but closes on the way. HSE06-D3(BJ), RPBE and rev-vdW-DF2 are less sure here. Its own record lists a doubt.", "r²SCAN+rVV10": 0.01, "HSE06-D3(BJ)": -0.01, "rev-vdW-DF2": 0.03, "RPBE": 0.02}], "agreement": {"margin": 0.03, "all methods but RPBE": {"on_each_member's_sign": {"agree": 0, "disagree": 0, "too_close_to_tell": 2}, "on_each_pair's_order": {"agree": 0, "disagree": 0, "too_close_to_tell": 1}}, "all methods": {"on_each_member's_sign": {"agree": 0, "disagree": 0, "too_close_to_tell": 2}, "on_each_pair's_order": {"agree": 0, "disagree": 0, "too_close_to_tell": 1}}, "HSE06-D3(BJ) against r²SCAN+rVV10": {"on_each_member's_sign": {"agree": 1, "disagree": 0, "too_close_to_tell": 1}, "on_each_pair's_order": {"agree": 1, "disagree": 0}, "mean_difference": 0.015, "mean_absolute_difference_as_percent_of_the_mean_size": 100.0, "mean_absolute_difference_in_changes_between_members_as_percent_of_their_mean_size": 140.0}, "rev-vdW-DF2 against r²SCAN+rVV10": {"on_each_member's_sign": {"agree": 0, "disagree": 0, "too_close_to_tell": 2}, "on_each_pair's_order": {"agree": 0, "disagree": 0, "too_close_to_tell": 1}, "mean_difference": -0.015, "mean_absolute_difference_as_percent_of_the_mean_size": 100.0, "mean_absolute_difference_in_changes_between_members_as_percent_of_their_mean_size": 140.0}, "RPBE against r²SCAN+rVV10": {"on_each_member's_sign": {"agree": 1, "disagree": 0, "too_close_to_tell": 1}, "on_each_pair's_order": {"agree": 1, "disagree": 0}, "mean_difference": 0.04, "mean_absolute_difference_as_percent_of_the_mean_size": 114.3, "mean_absolute_difference_in_changes_between_members_as_percent_of_their_mean_size": 120.0}}}, {"quantity": "the largest rise on the whole way from the reactants to the products, any desorption included, in eV", "methods_and_checks": ["A model of a step in thermal atomic layer etching. Materials and reagents are varied systematically, so this pair needn't be a known or workable etch. A star marks what is bound to the surface. Each gas is the one written molecule, though some would condense or form dimers, as those of Al and Ga do strongly. Plane-wave PAW DFT on slabs in the DFT code, with no zero-point terms. A learned potential proposed the structures, r²SCAN+rVV10 converged them, and any other method is a single point on those. This sort of step hasn't been checked against measurements on surfaces. RPBE has no dispersion term, so can put a state that dispersion binds, as it does a large adsorbed molecule, far too high. The methods' agreement is therefore also counted without it. A search with twice the effort and another seed led DFT to a highest saddle or a product over 0.1 eV lower in 8 of 28 repeated cases (by up to 1.19 eV), and to another sort of outcome in 3. On bare oxides alone, it found a lower one in 4 of 7. Products in which the halogen has also taken the site of one of the surface's O weren't sought, so the series leave out the few that turned up. "], "members": [{"member": "SnO₂", "note": "O* + PCl₃ → O–PCl₂* + Cl*. P goes to a bridging O that isn't bonded to that Sn atom. Another pose relaxed to a reacted state, so there may be an easier way. Its own record lists a doubt.", "r²SCAN+rVV10": 0.06, "HSE06-D3(BJ)": 0.11, "rev-vdW-DF2": 0.01, "RPBE": 0.29}, {"member": "TiO₂", "note": "O* + PCl₃ → O–PCl₂* + Cl*. P goes to a bridging O of the same Ti atom. The total spin changes on the way. The P–O bond is already made at the path's start, so its saddle is only a later part's, and an earlier one may lie higher. Other bonds have also changed by the path's end. Another bond has changed by its saddle, so its barrier may be partly another reaction's. The gap all but closes on the way. HSE06-D3(BJ), RPBE and rev-vdW-DF2 are less sure here. Its own record lists a doubt.", "r²SCAN+rVV10": 0.01, "HSE06-D3(BJ)": 0.0, "rev-vdW-DF2": 0.03, "RPBE": 1.3}], "agreement": {"margin": 0.03, "all methods but RPBE": {"on_each_member's_sign": {"agree": 0, "disagree": 0, "too_close_to_tell": 2}, "on_each_pair's_order": {"agree": 0, "disagree": 0, "too_close_to_tell": 1}}, "all methods": {"on_each_member's_sign": {"agree": 0, "disagree": 0, "too_close_to_tell": 2}, "on_each_pair's_order": {"agree": 0, "disagree": 1}}, "HSE06-D3(BJ) against r²SCAN+rVV10": {"on_each_member's_sign": {"agree": 1, "disagree": 0, "too_close_to_tell": 1}, "on_each_pair's_order": {"agree": 1, "disagree": 0}, "mean_difference": 0.02, "mean_absolute_difference_as_percent_of_the_mean_size": 85.7, "mean_absolute_difference_in_changes_between_members_as_percent_of_their_mean_size": 120.0}, "rev-vdW-DF2 against r²SCAN+rVV10": {"on_each_member's_sign": {"agree": 0, "disagree": 0, "too_close_to_tell": 2}, "on_each_pair's_order": {"agree": 0, "disagree": 0, "too_close_to_tell": 1}, "mean_difference": -0.015, "mean_absolute_difference_as_percent_of_the_mean_size": 100.0, "mean_absolute_difference_in_changes_between_members_as_percent_of_their_mean_size": 140.0}, "RPBE against r²SCAN+rVV10": {"on_each_member's_sign": {"agree": 1, "disagree": 0, "too_close_to_tell": 1}, "on_each_pair's_order": {"agree": 0, "disagree": 1}, "mean_difference": 0.76, "mean_absolute_difference_as_percent_of_the_mean_size": 2171.4, "mean_absolute_difference_in_changes_between_members_as_percent_of_their_mean_size": 2120.0}}}, {"quantity": "the saddle's energy from the gas, in eV", "methods_and_checks": ["A model of a step in thermal atomic layer etching. Materials and reagents are varied systematically, so this pair needn't be a known or workable etch. A star marks what is bound to the surface. Each gas is the one written molecule, though some would condense or form dimers, as those of Al and Ga do strongly. Plane-wave PAW DFT on slabs in the DFT code, with no zero-point terms. A learned potential proposed the structures, r²SCAN+rVV10 converged them, and any other method is a single point on those. This sort of step hasn't been checked against measurements on surfaces. RPBE has no dispersion term, so can put a state that dispersion binds, as it does a large adsorbed molecule, far too high. The methods' agreement is therefore also counted without it. A search with twice the effort and another seed led DFT to a highest saddle or a product over 0.1 eV lower in 8 of 28 repeated cases (by up to 1.19 eV), and to another sort of outcome in 3. On bare oxides alone, it found a lower one in 4 of 7. Products in which the halogen has also taken the site of one of the surface's O weren't sought, so the series leave out the few that turned up. "], "members": [{"member": "SnO₂", "note": "O* + PCl₃ → O–PCl₂* + Cl*. P goes to a bridging O that isn't bonded to that Sn atom. Another pose relaxed to a reacted state, so there may be an easier way. Its own record lists a doubt.", "r²SCAN+rVV10": -1.21, "HSE06-D3(BJ)": -1.19, "rev-vdW-DF2": -1.06, "RPBE": 0.29}, {"member": "TiO₂", "note": "O* + PCl₃ → O–PCl₂* + Cl*. P goes to a bridging O of the same Ti atom. The total spin changes on the way. The P–O bond is already made at the path's start, so its saddle is only a later part's, and an earlier one may lie higher. Other bonds have also changed by the path's end. Another bond has changed by its saddle, so its barrier may be partly another reaction's. The gap all but closes on the way. HSE06-D3(BJ), RPBE and rev-vdW-DF2 are less sure here. Its own record lists a doubt.", "r²SCAN+rVV10": -0.82, "HSE06-D3(BJ)": -0.65, "rev-vdW-DF2": -0.48, "RPBE": 1.3}], "agreement": {"margin": 0.03, "all methods but RPBE": {"on_each_member's_sign": {"agree": 2, "disagree": 0}, "on_each_pair's_order": {"agree": 1, "disagree": 0}}, "all methods": {"on_each_member's_sign": {"agree": 0, "disagree": 2}, "on_each_pair's_order": {"agree": 1, "disagree": 0}}, "HSE06-D3(BJ) against r²SCAN+rVV10": {"on_each_member's_sign": {"agree": 2, "disagree": 0}, "on_each_pair's_order": {"agree": 1, "disagree": 0}, "mean_difference": 0.095, "mean_absolute_difference_as_percent_of_the_mean_size": 9.4, "mean_absolute_difference_in_changes_between_members_as_percent_of_their_mean_size": 38.5}, "rev-vdW-DF2 against r²SCAN+rVV10": {"on_each_member's_sign": {"agree": 2, "disagree": 0}, "on_each_pair's_order": {"agree": 1, "disagree": 0}, "mean_difference": 0.245, "mean_absolute_difference_as_percent_of_the_mean_size": 24.1, "mean_absolute_difference_in_changes_between_members_as_percent_of_their_mean_size": 48.7}, "RPBE against r²SCAN+rVV10": {"on_each_member's_sign": {"agree": 0, "disagree": 2}, "on_each_pair's_order": {"agree": 1, "disagree": 0}, "mean_difference": 1.81, "mean_absolute_difference_as_percent_of_the_mean_size": 178.3, "mean_absolute_difference_in_changes_between_members_as_percent_of_their_mean_size": 159.0}}}, {"quantity": "the adsorption energy, in eV", "methods_and_checks": ["A model of a step in thermal atomic layer etching. Materials and reagents are varied systematically, so this pair needn't be a known or workable etch. A star marks what is bound to the surface. Each gas is the one written molecule, though some would condense or form dimers, as those of Al and Ga do strongly. Plane-wave PAW DFT on slabs in the DFT code, with no zero-point terms. A learned potential proposed the structures, r²SCAN+rVV10 converged them, and any other method is a single point on those. This sort of step hasn't been checked against measurements on surfaces. RPBE has no dispersion term, so can put a state that dispersion binds, as it does a large adsorbed molecule, far too high. The methods' agreement is therefore also counted without it. A search with twice the effort and another seed led DFT to a highest saddle or a product over 0.1 eV lower in 8 of 28 repeated cases (by up to 1.19 eV), and to another sort of outcome in 3. On bare oxides alone, it found a lower one in 4 of 7. Products in which the halogen has also taken the site of one of the surface's O weren't sought, so the series leave out the few that turned up. "], "members": [{"member": "SnO₂", "note": "O* + PCl₃ → O–PCl₂* + Cl*. The gas is bound as an adduct, by its P to the surface's O. It has all but taken an O from the surface. HSE06-D3(BJ) is less sure here. Its own record lists a doubt.", "r²SCAN+rVV10": -2.02, "HSE06-D3(BJ)": -1.95, "rev-vdW-DF2": -2.31, "RPBE": -1.41}, {"member": "TiO₂", "note": "O* + PCl₃ → O–PCl₂* + Cl*. The gas is bound as an adduct, by its P to the surface's O. An electron has already passed. The gap all but closes on the way. HSE06-D3(BJ), RPBE and rev-vdW-DF2 are less sure here. Its own record lists a doubt.", "r²SCAN+rVV10": -0.84, "HSE06-D3(BJ)": -0.65, "rev-vdW-DF2": -0.51, "RPBE": 1.27}], "agreement": {"margin": 0.03, "all methods but RPBE": {"on_each_member's_sign": {"agree": 2, "disagree": 0}, "on_each_pair's_order": {"agree": 1, "disagree": 0}}, "all methods": {"on_each_member's_sign": {"agree": 1, "disagree": 1}, "on_each_pair's_order": {"agree": 1, "disagree": 0}}, "HSE06-D3(BJ) against r²SCAN+rVV10": {"on_each_member's_sign": {"agree": 2, "disagree": 0}, "on_each_pair's_order": {"agree": 1, "disagree": 0}, "mean_difference": 0.13, "mean_absolute_difference_as_percent_of_the_mean_size": 9.1, "mean_absolute_difference_in_changes_between_members_as_percent_of_their_mean_size": 10.2}, "rev-vdW-DF2 against r²SCAN+rVV10": {"on_each_member's_sign": {"agree": 2, "disagree": 0}, "on_each_pair's_order": {"agree": 1, "disagree": 0}, "mean_difference": 0.02, "mean_absolute_difference_as_percent_of_the_mean_size": 21.7, "mean_absolute_difference_in_changes_between_members_as_percent_of_their_mean_size": 52.5}, "RPBE against r²SCAN+rVV10": {"on_each_member's_sign": {"agree": 1, "disagree": 1}, "on_each_pair's_order": {"agree": 1, "disagree": 0}, "mean_difference": 1.36, "mean_absolute_difference_as_percent_of_the_mean_size": 95.1, "mean_absolute_difference_in_changes_between_members_as_percent_of_their_mean_size": 127.1}}}, {"quantity": "the reaction energy, in eV", "methods_and_checks": ["A model of a step in thermal atomic layer etching. Materials and reagents are varied systematically, so this pair needn't be a known or workable etch. A star marks what is bound to the surface. Each gas is the one written molecule, though some would condense or form dimers, as those of Al and Ga do strongly. Plane-wave PAW DFT on slabs in the DFT code, with no zero-point terms. A learned potential proposed the structures, r²SCAN+rVV10 converged them, and any other method is a single point on those. This sort of step hasn't been checked against measurements on surfaces. RPBE has no dispersion term, so can put a state that dispersion binds, as it does a large adsorbed molecule, far too high. The methods' agreement is therefore also counted without it. A search with twice the effort and another seed led DFT to a highest saddle or a product over 0.1 eV lower in 8 of 28 repeated cases (by up to 1.19 eV), and to another sort of outcome in 3. On bare oxides alone, it found a lower one in 4 of 7. Products in which the halogen has also taken the site of one of the surface's O weren't sought, so the series leave out the few that turned up. "], "members": [{"member": "SnO₂", "note": "O* + PCl₃ → O–PCl₂* + Cl*. It's to the lowest product that was found, and not the path's own. Its own record lists a doubt.", "r²SCAN+rVV10": -3.01, "HSE06-D3(BJ)": -3.12, "rev-vdW-DF2": -2.54, "RPBE": -1.25}, {"member": "TiO₂", "note": "O* + PCl₃ → O–PCl₂* + Cl*. The gap all but closes on the way. It's to the lowest product that was found, and not the path's own. Its own record lists a doubt.", "r²SCAN+rVV10": -2.09, "HSE06-D3(BJ)": -2.26, "rev-vdW-DF2": -1.82, "RPBE": -0.54}], "agreement": {"margin": 0.03, "all methods but RPBE": {"on_each_member's_sign": {"agree": 2, "disagree": 0}, "on_each_pair's_order": {"agree": 1, "disagree": 0}}, "all methods": {"on_each_member's_sign": {"agree": 2, "disagree": 0}, "on_each_pair's_order": {"agree": 1, "disagree": 0}}, "HSE06-D3(BJ) against r²SCAN+rVV10": {"on_each_member's_sign": {"agree": 2, "disagree": 0}, "on_each_pair's_order": {"agree": 1, "disagree": 0}, "mean_difference": -0.14, "mean_absolute_difference_as_percent_of_the_mean_size": 5.5, "mean_absolute_difference_in_changes_between_members_as_percent_of_their_mean_size": 6.5}, "rev-vdW-DF2 against r²SCAN+rVV10": {"on_each_member's_sign": {"agree": 2, "disagree": 0}, "on_each_pair's_order": {"agree": 1, "disagree": 0}, "mean_difference": 0.37, "mean_absolute_difference_as_percent_of_the_mean_size": 14.5, "mean_absolute_difference_in_changes_between_members_as_percent_of_their_mean_size": 21.7}, "RPBE against r²SCAN+rVV10": {"on_each_member's_sign": {"agree": 2, "disagree": 0}, "on_each_pair's_order": {"agree": 1, "disagree": 0}, "mean_difference": 1.65, "mean_absolute_difference_as_percent_of_the_mean_size": 64.9, "mean_absolute_difference_in_changes_between_members_as_percent_of_their_mean_size": 22.8}}}]}